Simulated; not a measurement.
{"subject": "Diffusion of Ta along the coincidence interface of Ru(0001) with Si-terminated 3C-SiC(111)", "series": ["Solutes and the host's own atoms diffusing along the coincidence interface of Ru(0001) with Si-terminated 3C-SiC(111), in which the moving element changes", "Diffusion of Ta along interfaces of Ru (hcp), in which the liner or cap changes"], "method": "Plane-wave PAW r²SCAN, at a cutoff of 450 eV, with no spin–orbit coupling, zero-point energy, tunnelling or entropy. The periodic cell has 156 sites and one defect, 9.4 Å from its images. Its size is fixed, as are the atoms at its second interface, 14.8 Å away through the Ru and 10.3 Å on the other side. The perfect crystal's cell has 96 sites, and meshes that are about as dense. A learned potential proposed the defect's forms and the hops between them, some of several atoms at once, from 4.5 Å into the Ru, where heights are negative, to 1.0 Å beyond the interface. The guest wasn't tried on the sites of the SiC or inside that, where it may lie lower. An optimiser of ours then relaxed on r²SCAN's forces the forms that might be lowest, and the forms and saddles of the lowest routes, aiming at 0.03 eV/Å, on 6 k-points and with a Gaussian smearing of 0.25 eV. Those runs had no spin. Hops in which atoms pass from site to site in a ring round the cell were left out. Each relaxed hop was traced from end to end, in steps that move no atom by more than about 1 Å, so a short one may have no points but its ends and its top. No frequencies were calculated. Each energy is a single point on 31 k-points, with a search for lower electronic states, extrapolated from a smearing of 0.15 eV. There the program solves a few k-points and interpolates to the rest, and the search's trials take a coarser mesh. The other methods are such single points on r²SCAN's deciding structures, on 31 k-points, scaled to their own volume of Ru: PBEsol (390 eV, lengths × 0.9954) and RPBE (390 eV, lengths × 1.0116). Lengths, charges and moments are r²SCAN's. A route is a chain of hops that carries Ta on without end, at least partly along the named direction, and its migration barrier is its highest point over that defect's lowest form. A guest and its vacancy or extra atom travel together, within about half the cell's width, so routes on which they part are left out. Each activation energy counts from the lowest state in its own cell, so where the interface binds the mover it can have a higher one than the crystal and still carry more. An activation energy adds the cost of forming that defect from the lowest state of Ta in the same cell, with the host's atoms taken from or given to the perfect crystal.", "known_errors": "In random cases without a gap, a second search, twice as hard and on another potential, changed the easiest direction's value by 0.03 eV on average (2% of the mean value), and by over 0.1 eV in 4 of 32, and the other direction's by 0.02 eV on average (1% of the mean value), and by over 0.1 eV in 3 of 32. In tests, mostly of metals' grain boundaries, a new search in a cell of about twice the area changed the easiest direction's value by 0.15 eV on average (8% of the mean value), and by over 0.1 eV in 7 of 12, and the other direction's by 0.13 eV on average (6% of the mean value), and by over 0.1 eV in 3 of 11. One ordered boundary or interface at 0 K isn't a real one, which is more disordered and has many routes.", "lab_check": "This sort missed its lab check, of activation energies along wires' interfaces. Differences between liners or caps were off by 0.39 eV, or 128% of their measured size. Real liners and caps are often amorphous, and ours are crystals.", "clean_interface": {"method": "r²SCAN", "surface_cells_of_wire_and_partner": [4, 3], "angle_between_their_shortest_lattice_vectors_deg": 30.0, "wire_strain_percent": 0, "partner_principal_strains_percent": [1.4, 1.4], "wire_thickness_A": 14.8, "partner_thickness_A": 10.3, "wire_atoms_in_a_full_layer": 12, "wire_atoms_added_at_the_interface": 0, "wires_outer_layers": [{"atoms": 12, "spacing_from_the_partners_first_layer_A": 2.27}], "pairs_across_the_interface": {"Ru-C": {"shortest_A": 2.71}, "Ru-Si": {"shortest_A": 2.44, "within_3.08_A": {"pairs_per_nm2": 23.7, "mean_A": 2.65}}}, "work_of_separation_J_m2": 4.11, "work_of_parting_one_layer_within_the_wire_J_m2": 5.15, "found_by": "learned potentials' searches over translations and the number of the wire's atoms, with the lowest forms relaxed in r²SCAN. The orientation and termination were chosen, and the interface was kept sharp."}, "in_the_perfect_crystal": [{"defect": "Ta on a site", "searched": {"PET-MAD": {"starts": 5, "forms": 1}, "r²SCAN": {"forms": 1}}, "forms": [{"form": "A", "Ta": {"neighbours_A": {"Ru": [2.68, 2.68, 2.68, 2.68, 2.68, 2.68, 2.74, 2.74, 2.74, 2.74, 2.74, 2.74]}, "next_atom_beyond_those_A": 3.78, "Voronoi_volume_A3": 14.0, "from_the_nearest_Ru_site_A": 0.0, "Bader_charge_e": 1.4}, "over_the_lowest_form_eV": {"r²SCAN": 0.0}}], "lowest_form_over_the_lowest_state_of_Ta_here_eV": {"r²SCAN": 0.0, "PBEsol": 0.0, "RPBE": 0.0}}, {"defect": "Ta in place of Ru, with one Ru vacancy", "searched": {"PET-MAD": {"starts": 40, "forms": 14, "paths": 50}, "r²SCAN": {"forms": 7, "paths": 3, "further_tops_looked_at": 2}}, "forms": [{"form": "A", "Ta": {"neighbours_A": {"Ru": [2.63, 2.63, 2.66, 2.66, 2.73, 2.74, 2.74, 2.75, 2.75, 2.79, 2.79]}, "next_atom_beyond_those_A": 3.68, "Voronoi_volume_A3": 15.4, "from_the_nearest_Ru_site_A": 0.13, "Bader_charge_e": 1.39}, "emptiest_Ru_site_before_it_was_emptied": {"neighbours_A": {"Ru": [2.64, 2.64, 2.64, 2.64, 2.64, 2.64, 2.7, 2.7, 2.7, 2.7, 2.7, 2.7]}, "next_atom_beyond_those_A": 3.78, "Voronoi_volume_A3": 13.5}, "nearest_atom_to_that_site_now_A": 2.51, "Ta_to_that_A": 2.51, "over_the_lowest_form_eV": {"r²SCAN": 0.0}}, {"form": "B", "Ta": {"neighbours_A": {"Ru": [2.67, 2.67, 2.68, 2.69, 2.69, 2.71, 2.71, 2.73, 2.73, 2.74, 2.75, 2.75]}, "next_atom_beyond_those_A": 3.75, "Voronoi_volume_A3": 14.1, "from_the_nearest_Ru_site_A": 0.03, "Bader_charge_e": 1.41}, "emptiest_Ru_site_before_it_was_emptied": {"neighbours_A": {"Ru": [2.64, 2.64, 2.64, 2.64, 2.64, 2.64, 2.7, 2.7, 2.7, 2.7, 2.7, 2.7]}, "next_atom_beyond_those_A": 3.78, "Voronoi_volume_A3": 13.5}, "nearest_atom_to_that_site_now_A": 2.56, "Ta_to_that_A": 5.02, "over_the_lowest_form_eV": {"r²SCAN": 0.03}}, {"form": "C", "Ta": {"neighbours_A": {"Ru": [2.64, 2.64, 2.67, 2.68, 2.68, 2.71, 2.72, 2.72, 2.77, 2.79, 2.86]}, "next_atom_beyond_those_A": 3.66, "Voronoi_volume_A3": 15.4, "from_the_nearest_Ru_site_A": 0.12, "Bader_charge_e": 1.38}, "emptiest_Ru_site_before_it_was_emptied": {"neighbours_A": {"Ru": [2.64, 2.64, 2.64, 2.64, 2.64, 2.64, 2.7, 2.7, 2.7, 2.7, 2.7, 2.7]}, "next_atom_beyond_those_A": 3.78, "Voronoi_volume_A3": 13.5}, "nearest_atom_to_that_site_now_A": 2.59, "Ta_to_that_A": 2.59, "over_the_lowest_form_eV": {"r²SCAN": 0.07}}, {"form": "D", "Ta": {"neighbours_A": {"Ru": [2.67, 2.67, 2.67, 2.67, 2.68, 2.68, 2.73, 2.73, 2.74, 2.74, 2.76, 2.76]}, "next_atom_beyond_those_A": 3.77, "Voronoi_volume_A3": 14.0, "from_the_nearest_Ru_site_A": 0.0, "Bader_charge_e": 1.42}, "emptiest_Ru_site_before_it_was_emptied": {"neighbours_A": {"Ru": [2.64, 2.64, 2.64, 2.64, 2.64, 2.64, 2.7, 2.7, 2.7, 2.7, 2.7, 2.7]}, "next_atom_beyond_those_A": 3.78, "Voronoi_volume_A3": 13.5}, "nearest_atom_to_that_site_now_A": 2.61, "Ta_to_that_A": 5.41, "over_the_lowest_form_eV": {"r²SCAN": 0.09}}, {"form": "E", "Ta": {"neighbours_A": {"Ru": [2.67, 2.67, 2.68, 2.68, 2.68, 2.68, 2.73, 2.73, 2.74, 2.74, 2.75, 2.75]}, "next_atom_beyond_those_A": 3.77, "Voronoi_volume_A3": 14.0, "from_the_nearest_Ru_site_A": 0.0, "Bader_charge_e": 1.4}, "emptiest_Ru_site_before_it_was_emptied": {"neighbours_A": {"Ru": [2.64, 2.64, 2.64, 2.64, 2.64, 2.64, 2.7, 2.7, 2.7, 2.7, 2.7, 2.7]}, "next_atom_beyond_those_A": 3.78, "Voronoi_volume_A3": 13.5}, "nearest_atom_to_that_site_now_A": 2.61, "Ta_to_that_A": 4.68, "over_the_lowest_form_eV": {"r²SCAN": 0.14}}], "lowest_form_over_the_lowest_state_of_Ta_here_eV": {"r²SCAN": 2.72, "PBEsol": 2.92, "RPBE": 2.57}, "main_hops": [{"hop": 1, "between_forms": ["C", "C"], "atoms_that_move_A": [["Ta", 2.47]], "Ta_at_the_top": {"neighbours_A": {"Ru": [2.44, 2.48, 2.48, 2.52, 2.89, 2.89, 2.89, 2.89]}, "next_atom_beyond_those_A": 3.5, "Voronoi_volume_A3": 17.3, "Bader_charge_e": 1.38}, "top_over_its_two_ends_eV": {"r²SCAN": [1.54, 1.54]}, "top_over_the_lowest_form_eV": {"r²SCAN": 1.62}}, {"hop": 2, "between_forms": ["one that isn't listed", "C"], "atoms_that_move_A": [["Ru", 2.66]], "Ru_at_the_top": {"neighbours_A": {"Ru": [2.4, 2.45, 2.45, 2.54, 2.8, 2.8, 2.86, 2.86]}, "next_atom_beyond_those_A": 3.42, "Voronoi_volume_A3": 16.8, "Bader_charge_e": 0.07}, "top_over_the_lowest_form_eV": {"r²SCAN": 2.32}}, {"hop": 3, "between_forms": ["E", "C"], "atoms_that_move_A": [["Ru", 2.64]], "Ru_at_the_top": {"neighbours_A": {"Ru": [2.39, 2.44, 2.44, 2.55, 2.81, 2.81, 2.82, 2.82]}, "next_atom_beyond_those_A": 3.47, "Voronoi_volume_A3": 16.8, "Bader_charge_e": 0.07}, "top_over_its_two_ends_eV": {"r²SCAN": [2.24, 2.3]}, "top_over_the_lowest_form_eV": {"r²SCAN": 2.37}}], "lowest_route_in_any_direction": {"hops_in_a_repeat": 6, "repeat_A": 2.7, "highest_hop": 3, "migration_barrier_eV": {"r²SCAN": 2.37, "PBEsol": 2.44, "RPBE": 2.18}}}, {"defect": "Ta as an interstitial, or on a site beside an interstitial Ru atom", "not_calculated": "The learned potential put this defect's forms, and any routes that it found, over 1 eV above another's."}], "at_the_interface": [{"defect": "Ta on a site", "searched": {"PET-OMAD": {"starts": 20, "forms": 4}, "r²SCAN": {"forms": 1}}, "forms": [{"form": "A", "Ta": {"height_A": -0.84, "neighbours_A": {"C": [2.46], "Ru": [2.68, 2.68, 2.68, 2.79, 2.79, 2.79, 2.87, 2.88, 2.88], "Si": [2.77, 2.77, 2.77]}, "next_atom_beyond_those_A": 3.92, "Voronoi_volume_A3": 14.7, "from_the_nearest_Ru_site_A": 0.19, "Bader_charge_e": 1.43}, "over_the_lowest_form_eV": {"r²SCAN": 0.0}}], "lowest_form_over_the_lowest_state_of_Ta_here_eV": {"r²SCAN": 0.0, "PBEsol": 0.0, "RPBE": 0.0}}, {"defect": "Ta in place of Ru, with one Ru vacancy", "searched": {"PET-OMAD": {"starts": 88, "forms": 58, "paths": 197}, "r²SCAN": {"forms": 9, "paths": 10, "further_tops_looked_at": 11}}, "forms": [{"form": "A", "Ta": {"height_A": -0.89, "neighbours_A": {"C": [2.5], "Ru": [2.68, 2.69, 2.7, 2.79, 2.8, 2.82, 2.82, 2.83], "Si": [2.76, 2.79, 2.79]}, "next_atom_beyond_those_A": 3.86, "Voronoi_volume_A3": 15.9, "from_the_nearest_Ru_site_A": 0.15, "Bader_charge_e": 1.41}, "emptiest_Ru_site_before_it_was_emptied": {"height_A": -1.17, "neighbours_A": {"Si": [2.44], "Ru": [2.56, 2.59, 2.61, 2.67, 2.69, 2.69, 2.72, 2.72, 2.75]}, "next_atom_beyond_those_A": 3.34, "Voronoi_volume_A3": 14.2}, "nearest_atom_to_that_site_now_A": 2.44, "Ta_to_that_A": 2.79, "over_the_lowest_form_eV": {"r²SCAN": 0.0}}, {"form": "B", "Ta": {"height_A": -0.85, "neighbours_A": {"C": [2.47], "Ru": [2.68, 2.68, 2.68, 2.78, 2.78, 2.79, 2.86, 2.86, 2.87], "Si": [2.75, 2.77, 2.78]}, "next_atom_beyond_those_A": 3.91, "Voronoi_volume_A3": 14.6, "from_the_nearest_Ru_site_A": 0.18, "Bader_charge_e": 1.42}, "emptiest_Ru_site_before_it_was_emptied": {"height_A": -1.17, "neighbours_A": {"Si": [2.44], "Ru": [2.56, 2.59, 2.61, 2.67, 2.69, 2.69, 2.72, 2.72, 2.75]}, "next_atom_beyond_those_A": 3.34, "Voronoi_volume_A3": 14.2}, "nearest_atom_to_that_site_now_A": 2.44, "Ta_to_that_A": 4.69, "over_the_lowest_form_eV": {"r²SCAN": 0.07}}, {"form": "C", "Ta": {"height_A": -1.18, "neighbours_A": {"Ru": [2.53, 2.62, 2.63, 2.67, 2.74, 2.75, 2.76, 2.95], "Si": [2.67, 3.12], "C": [3.19]}, "next_atom_beyond_those_A": 3.37, "Voronoi_volume_A3": 16.1, "from_the_nearest_Ru_site_A": 0.26, "Bader_charge_e": 1.29}, "emptiest_Ru_site_before_it_was_emptied": {"height_A": -1.17, "neighbours_A": {"Si": [2.44], "Ru": [2.56, 2.59, 2.61, 2.67, 2.69, 2.69, 2.72, 2.72, 2.75]}, "next_atom_beyond_those_A": 3.34, "Voronoi_volume_A3": 14.2}, "nearest_atom_to_that_site_now_A": 2.45, "Ta_to_that_A": 2.47, "over_the_lowest_form_eV": {"r²SCAN": 1.0}}, {"form": "D", "Ta": {"height_A": -1.22, "neighbours_A": {"Ru": [2.55, 2.57, 2.59, 2.71, 2.74, 2.75, 2.76, 2.76], "Si": [2.66]}, "next_atom_beyond_those_A": 3.3, "Voronoi_volume_A3": 16.1, "from_the_nearest_Ru_site_A": 0.07, "Bader_charge_e": 1.28}, "emptiest_Ru_site_before_it_was_emptied": {"height_A": -1.17, "neighbours_A": {"Si": [2.44], "Ru": [2.56, 2.59, 2.61, 2.67, 2.69, 2.69, 2.72, 2.72, 2.75]}, "next_atom_beyond_those_A": 3.34, "Voronoi_volume_A3": 14.2}, "nearest_atom_to_that_site_now_A": 2.41, "Ta_to_that_A": 2.77, "over_the_lowest_form_eV": {"r²SCAN": 1.17}}, {"form": "E", "Ta": {"height_A": -1.18, "neighbours_A": {"Ru": [2.59, 2.6, 2.61, 2.68, 2.73, 2.73, 2.73, 2.74, 2.78], "Si": [2.66]}, "next_atom_beyond_those_A": 3.29, "Voronoi_volume_A3": 14.9, "from_the_nearest_Ru_site_A": 0.06, "Bader_charge_e": 1.29}, "emptiest_Ru_site_before_it_was_emptied": {"height_A": -1.17, "neighbours_A": {"Si": [2.44], "Ru": [2.56, 2.59, 2.61, 2.67, 2.69, 2.69, 2.72, 2.72, 2.75]}, "next_atom_beyond_those_A": 3.34, "Voronoi_volume_A3": 14.2}, "nearest_atom_to_that_site_now_A": 2.45, "Ta_to_that_A": 4.65, "over_the_lowest_form_eV": {"r²SCAN": 1.34}}], "lowest_form_over_the_lowest_state_of_Ta_here_eV": {"r²SCAN": 2.03, "PBEsol": 2.17, "RPBE": 1.94}, "main_hops": [{"hop": 1, "between_forms": ["C", "D"], "atoms_that_move_A": [["Ta", 2.52]], "Ta_at_the_top": {"height_A": -1.05, "neighbours_A": {"Ru": [2.44, 2.46, 2.58, 2.75, 2.96], "Si": [2.64, 2.99], "C": [2.77]}, "next_atom_beyond_those_A": 3.06, "Voronoi_volume_A3": 17.5, "Bader_charge_e": 1.31}, "top_over_its_two_ends_eV": {"r²SCAN": [1.11, 0.94]}, "top_over_the_lowest_form_eV": {"r²SCAN": 2.11}}, {"hop": 2, "between_forms": ["one that isn't listed", "one that isn't listed"], "atoms_that_move_A": [["Ru", 2.79]], "Ru_at_the_top": {"height_A": -0.68, "neighbours_A": {"Si": [2.34, 2.73, 2.74], "C": [2.42], "Ta": [2.5], "Ru": [2.66, 2.68]}, "next_atom_beyond_those_A": 3.02, "Voronoi_volume_A3": 16.8, "Bader_charge_e": -0.39}, "top_over_the_lowest_form_eV": {"r²SCAN": 2.59}}, {"hop": 3, "between_forms": ["one that isn't listed", "E"], "atoms_that_move_A": [["Ru", 2.72]], "Ru_at_the_top": {"height_A": -0.69, "neighbours_A": {"Si": [2.36, 2.51], "Ru": [2.47, 2.57, 2.62], "C": [2.47]}, "next_atom_beyond_those_A": 2.91, "Voronoi_volume_A3": 16.8, "Bader_charge_e": -0.27}, "top_over_the_lowest_form_eV": {"r²SCAN": 2.66}}, {"hop": 4, "between_forms": ["one that isn't listed", "D"], "atoms_that_move_A": [["Ru", 2.59]], "Ru_at_the_top": {"height_A": -0.7, "neighbours_A": {"Si": [2.3, 2.69, 2.89], "Ru": [2.44, 2.6, 2.63], "C": [2.47]}, "next_atom_beyond_those_A": 3.13, "Voronoi_volume_A3": 17.1, "Bader_charge_e": -0.28}, "top_over_the_lowest_form_eV": {"r²SCAN": 2.7}}, {"hop": 5, "between_forms": ["C", "E"], "atoms_that_move_A": [["Ru", 2.67]], "Ru_at_the_top": {"height_A": -0.71, "neighbours_A": {"Si": [2.34, 2.66, 2.84], "C": [2.47], "Ru": [2.47, 2.59, 2.63]}, "next_atom_beyond_those_A": 3.09, "Voronoi_volume_A3": 16.8, "Bader_charge_e": -0.25}, "top_over_its_two_ends_eV": {"r²SCAN": [1.71, 1.37]}, "top_over_the_lowest_form_eV": {"r²SCAN": 2.71}}], "lowest_route_along_[2-1-10]": {"hops_in_a_repeat": 16, "repeat_A": {"[2-1-10]": 2.7, "[01-10]": 4.68}, "highest_hop": 5, "migration_barrier_eV": {"r²SCAN": 2.71, "PBEsol": 2.71, "RPBE": 2.52}}, "lowest_route_along_[01-10]": {"hops_in_a_repeat": 16, "repeat_A": {"[2-1-10]": 2.7, "[01-10]": 4.68}, "highest_hop": 5, "migration_barrier_eV": {"r²SCAN": 2.71, "PBEsol": 2.71, "RPBE": 2.52}}}, {"defect": "Ta as an interstitial, or on a site beside an interstitial Ru atom", "not_calculated": "The learned potential put this defect's forms, and any routes that it found, over 1 eV above another's."}], "result": {"in the perfect crystal": {"carried_in_r²SCAN_by": "Ta in place of Ru, with one Ru vacancy", "activation_energy_eV": {"r²SCAN": 5.1, "PBEsol": 5.36, "RPBE": 4.75}}, "along [2-1-10]": {"carried_in_r²SCAN_by": "Ta in place of Ru, with one Ru vacancy", "activation_energy_eV": {"r²SCAN": 4.74, "PBEsol": 4.88, "RPBE": 4.46}}, "along [01-10]": {"carried_in_r²SCAN_by": "Ta in place of Ru, with one Ru vacancy", "activation_energy_eV": {"r²SCAN": 4.74, "PBEsol": 4.88, "RPBE": 4.46}}, "segregation_energy_eV_negative_if_bound": {"r²SCAN": -0.9, "PBEsol": -0.95, "RPBE": -0.83}, "easiest_top_over_the_lowest_state_in_the_perfect_crystal_eV": {"r²SCAN": 3.84, "PBEsol": 3.93, "RPBE": 3.63}, "easiest_direction_less_the_perfect_crystal_eV": {"r²SCAN": -0.35, "PBEsol": -0.48, "RPBE": -0.29}, "agreement": "The methods agree on the sign. In r²SCAN, PBEsol and RPBE the activation energy is lower along the interface. They span 0.19 eV, or 40% of the largest.", "with_the_segregation_energy_counted": {"about": "That difference plus the segregation energy is the change in the activation energy of the flux of Ta, while it's dilute and in equilibrium with the perfect crystal. A strongly bound one soon fills its sites, and then gains less.", "easiest_direction_less_the_perfect_crystal_eV": {"r²SCAN": -1.26, "PBEsol": -1.43, "RPBE": -1.12}, "agreement": "The methods agree on the sign. In r²SCAN, PBEsol and RPBE that flux has a lower activation energy along the interface. They span 0.31 eV, or 22% of the largest."}, "log10_rates": {"about": "The common logarithm of (kT/h) exp(−E/kT), per second, with that activation energy as E. The prefactor is assumed, and entropies and correlation are left out, so it may be off by a few powers of ten.", "at_100_C": {"easiest direction": {"r²SCAN": -51.1, "PBEsol": -53.0, "RPBE": -47.3, "spread": 5.7}, "perfect crystal": {"r²SCAN": -56.0, "PBEsol": -59.5, "RPBE": -51.3, "spread": 8.2}}, "at_400_C": {"easiest direction": {"r²SCAN": -22.3, "PBEsol": -23.4, "RPBE": -20.2, "spread": 3.2}, "perfect crystal": {"r²SCAN": -25.0, "PBEsol": -27.0, "RPBE": -22.4, "spread": 4.6}}}}, "structures": {"of": "Ta in place of Ru, with one Ru vacancy, at the interface, relaxed in r²SCAN", "cell_A": [[8.1126, 4.6838, 0.0], [-8.1126, 4.6838, 0.0], [0.0, 0.0, 25.0647]], "interface_at_z_A": 12.53, "symbols": "Si Si Si C C C Si Si Si C C C Si Si Si C C C Ru Ru Ru Ru Ru Ru Ru Ru Ru Ru Ru Ru Si Si Si C C C Si Si Si C C C Si Si Si C C C Si Si Si C C C Si Si Si C C C Si Si Si C C C Si Si Si C C C Si Si Si C C C Si Si Si C C C Ru Ru Ru Ru Ru Ru Ru Ru Ru Ru Ru Ru Ru Ru Ru Ru Ru Ru Ru Ru Ru Ru Ru Ru Ru Ru Ru Ru Ru Ru Ru Ru Ru Ru Ru Ru Ru Ru Ru Ru Ru Ru Ru Ru Ru Ru Ru Ru Ru Ru Ru Ru Ru Ru Ru Ru Ru Ru Ru Ru Ru Ru Ru Ru Ru Ru Ru Ru Ru Ru Ta", "lowest_form_A": [[2.74, 1.61, 21.24], [0.05, 0.05, 21.24], [0.04, 3.16, 21.24], [-1.76, 3.17, 21.89], [0.94, 1.61, 21.71], [3.65, 0.05, 21.92], [0.03, 6.3, 21.24], [-2.66, 4.74, 21.24], [-2.66, 7.84, 21.24], [-4.46, 7.85, 21.89], [-1.76, 6.29, 21.71], [0.94, 4.73, 21.92], [5.44, 6.3, 21.24], [2.75, 4.74, 21.24], [2.75, 7.84, 21.24], [0.94, 7.85, 21.89], [3.65, 6.29, 21.71], [6.35, 4.73, 21.92], [-0.41, 3.94, 23.75], [0.94, 1.61, 23.8], [3.64, 1.61, 23.75], [2.3, 3.95, 23.75], [-3.11, 8.63, 23.75], [-1.76, 6.29, 23.8], [0.94, 6.29, 23.75], [-0.4, 8.64, 23.75], [2.3, 8.63, 23.75], [3.65, 6.29, 23.8], [6.34, 6.29, 23.75], [5.0, 8.64, 23.75], [2.86, 1.62, 13.66], [-2.68, 4.7, 13.66], [0.01, 3.28, 13.66], [-1.74, 3.2, 14.38], [0.95, 1.62, 14.15], [3.67, 0.08, 14.39], [3.66, 0.07, 16.24], [-1.75, 3.19, 16.23], [0.95, 1.62, 16.14], [-0.83, 1.63, 16.82], [1.84, 0.08, 16.82], [1.85, 3.17, 16.8], [1.85, 3.17, 18.7], [-0.84, 1.62, 18.72], [1.84, 0.07, 18.72], [0.04, 0.04, 19.33], [0.04, 3.2, 19.33], [2.77, 1.62, 19.33], [0.11, 6.31, 13.65], [-5.33, 9.47, 13.62], [-2.65, 7.93, 13.65], [-4.46, 7.91, 14.3], [-1.74, 6.31, 14.2], [1.0, 4.76, 14.32], [0.97, 4.75, 16.2], [-4.46, 7.88, 16.2], [-1.75, 6.31, 16.16], [-3.54, 6.32, 16.81], [-0.84, 4.76, 16.81], [-0.86, 7.86, 16.83], [-0.86, 7.85, 18.72], [-3.55, 6.31, 18.71], [-0.85, 4.75, 18.71], [-2.66, 4.73, 19.33], [-2.66, 7.88, 19.33], [0.07, 6.3, 19.33], [5.54, 6.32, 13.67], [-0.01, 9.33, 13.68], [2.73, 7.95, 13.67], [0.96, 7.86, 14.38], [3.69, 6.36, 14.22], [6.36, 4.75, 14.39], [6.36, 4.75, 16.24], [0.95, 7.86, 16.23], [3.67, 6.32, 16.18], [1.88, 6.31, 16.82], [4.55, 4.76, 16.82], [4.56, 7.86, 16.84], [4.55, 7.86, 18.72], [1.86, 6.3, 18.72], [4.55, 4.75, 18.72], [2.74, 4.72, 19.33], [2.74, 7.88, 19.33], [5.48, 6.3, 19.33], [0.94, 0.03, 0.77], [-0.42, 2.39, 0.77], [2.3, 2.39, 0.76], [3.64, 0.04, 0.78], [-0.42, 3.94, 2.9], [0.93, 1.6, 2.92], [3.64, 1.59, 2.9], [2.28, 3.94, 2.91], [-0.43, 2.37, 5.06], [0.92, 0.02, 5.04], [3.63, 0.02, 5.07], [2.28, 2.37, 5.04], [0.93, 1.58, 7.2], [-0.43, 3.94, 7.19], [2.28, 3.93, 7.18], [3.63, 1.58, 7.18], [-0.41, 2.36, 9.29], [0.91, 0.02, 9.28], [3.62, 0.0, 9.3], [2.27, 2.38, 9.3], [-0.42, 3.89, 11.36], [3.59, 1.55, 11.35], [-1.76, 4.71, 0.77], [-3.13, 7.07, 0.77], [-0.4, 7.07, 0.77], [0.94, 4.72, 0.77], [-3.12, 8.62, 2.89], [-1.77, 6.28, 2.91], [0.93, 6.28, 2.89], [-0.42, 8.62, 2.9], [-3.13, 7.06, 5.06], [-1.78, 4.71, 5.04], [0.92, 4.71, 5.06], [-0.42, 7.05, 5.04], [-1.78, 6.27, 7.2], [-3.15, 8.62, 7.2], [-0.43, 8.6, 7.18], [0.93, 6.26, 7.19], [-3.14, 7.05, 9.32], [-1.81, 4.72, 9.3], [0.94, 4.66, 9.31], [-0.43, 7.02, 9.3], [-1.8, 6.27, 11.52], [-3.1, 8.6, 11.36], [-0.42, 8.62, 11.37], [0.87, 6.24, 11.36], [3.64, 4.71, 0.76], [2.28, 7.07, 0.77], [5.0, 7.07, 0.77], [6.35, 4.72, 0.77], [2.29, 8.62, 2.9], [3.64, 6.28, 2.91], [6.34, 6.28, 2.9], [4.99, 8.62, 2.9], [2.28, 7.05, 5.05], [3.63, 4.71, 5.04], [6.34, 4.71, 5.07], [4.98, 7.06, 5.04], [3.62, 6.25, 7.2], [2.28, 8.6, 7.18], [4.98, 8.6, 7.19], [6.33, 6.26, 7.19], [2.29, 7.0, 9.32], [3.58, 4.69, 9.34], [6.34, 4.7, 9.31], [4.96, 7.03, 9.29], [3.57, 6.22, 11.65], [2.3, 8.54, 11.35], [5.0, 8.64, 11.36], [6.25, 6.26, 11.35], [0.92, 1.58, 11.64]], "top_of_the_easiest_route_A": [[2.74, 1.61, 21.24], [0.05, 0.05, 21.24], [0.04, 3.16, 21.24], [-1.76, 3.17, 21.89], [0.94, 1.61, 21.71], [3.65, 0.05, 21.92], [0.03, 6.3, 21.24], [-2.66, 4.74, 21.24], [-2.66, 7.84, 21.24], [-4.46, 7.85, 21.89], [-1.76, 6.29, 21.71], [0.94, 4.73, 21.92], [5.44, 6.3, 21.24], [2.75, 4.74, 21.24], [2.75, 7.84, 21.24], [0.94, 7.85, 21.89], [3.65, 6.29, 21.71], [6.35, 4.73, 21.92], [-0.41, 3.94, 23.75], [0.94, 1.61, 23.8], [3.64, 1.61, 23.75], [2.3, 3.95, 23.75], [-3.11, 8.63, 23.75], [-1.76, 6.29, 23.8], [0.94, 6.29, 23.75], [-0.4, 8.64, 23.75], [2.3, 8.63, 23.75], [3.65, 6.29, 23.8], [6.34, 6.29, 23.75], [5.0, 8.64, 23.75], [2.89, 1.6, 13.54], [-2.48, 4.75, 13.74], [0.24, 3.15, 13.74], [-1.61, 3.17, 14.29], [1.07, 1.54, 14.22], [3.77, 0.03, 14.24], [3.74, 0.05, 16.16], [-1.66, 3.18, 16.2], [1.03, 1.58, 16.17], [-0.77, 1.61, 16.81], [1.93, 0.05, 16.8], [1.91, 3.14, 16.81], [1.88, 3.16, 18.71], [-0.81, 1.61, 18.71], [1.9, 0.05, 18.71], [0.08, 0.04, 19.32], [0.07, 3.18, 19.33], [2.8, 1.6, 19.33], [0.19, 6.28, 13.68], [-5.3, 9.37, 13.62], [-2.57, 7.9, 13.65], [-4.38, 7.82, 14.28], [-1.63, 6.32, 14.31], [1.06, 4.72, 14.39], [1.02, 4.73, 16.24], [-4.4, 7.84, 16.18], [-1.67, 6.31, 16.21], [-3.49, 6.29, 16.8], [-0.79, 4.74, 16.83], [-0.78, 7.85, 16.84], [-0.82, 7.85, 18.73], [-3.52, 6.29, 18.71], [-0.82, 4.74, 18.72], [-2.64, 4.72, 19.32], [-2.64, 7.87, 19.32], [0.1, 6.29, 19.33], [5.6, 6.27, 13.64], [0.09, 9.32, 13.65], [2.8, 7.86, 13.61], [1.04, 7.84, 14.36], [3.75, 6.28, 14.2], [6.44, 4.73, 14.38], [6.42, 4.73, 16.23], [1.02, 7.85, 16.22], [3.72, 6.29, 16.15], [1.93, 6.29, 16.82], [4.6, 4.73, 16.8], [4.62, 7.84, 16.77], [4.59, 7.85, 18.7], [1.9, 6.29, 18.72], [4.58, 4.73, 18.7], [2.77, 4.71, 19.33], [2.78, 7.87, 19.32], [5.5, 6.29, 19.32], [0.92, 0.04, 0.77], [-0.44, 2.39, 0.77], [2.28, 2.4, 0.77], [3.63, 0.05, 0.77], [-0.46, 3.95, 2.92], [0.89, 1.61, 2.92], [3.6, 1.61, 2.91], [2.25, 3.95, 2.9], [-0.5, 2.39, 5.06], [0.86, 0.05, 5.05], [3.57, 0.04, 5.06], [2.22, 2.4, 5.05], [0.86, 1.63, 7.18], [-0.53, 3.96, 7.22], [2.19, 3.94, 7.19], [3.54, 1.61, 7.2], [-0.5, 2.37, 9.32], [0.81, 0.1, 9.27], [3.51, 0.06, 9.31], [2.19, 2.38, 9.33], [0.88, 1.74, 11.73], [2.19, 4.0, 11.38], [4.28, 0.13, 11.82], [-1.78, 4.72, 0.77], [-3.15, 7.08, 0.77], [-0.42, 7.08, 0.77], [0.92, 4.73, 0.78], [-3.16, 8.63, 2.9], [-1.81, 6.29, 2.91], [0.89, 6.29, 2.91], [-0.46, 8.64, 2.9], [-3.2, 7.08, 5.06], [-1.84, 4.73, 5.07], [0.86, 4.73, 5.07], [-0.48, 7.07, 5.05], [-1.87, 6.3, 7.18], [-3.23, 8.62, 7.21], [-0.51, 8.63, 7.2], [0.84, 6.3, 7.2], [-3.27, 7.03, 9.39], [-1.97, 4.77, 9.35], [0.81, 4.72, 9.3], [-0.54, 7.07, 9.32], [-1.84, 6.45, 11.53], [-3.23, 8.65, 11.36], [-0.49, 8.73, 11.36], [0.77, 6.27, 11.35], [3.62, 4.72, 0.77], [2.26, 7.08, 0.78], [4.99, 7.08, 0.77], [6.33, 4.73, 0.78], [2.24, 8.63, 2.9], [3.6, 6.29, 2.92], [6.3, 6.29, 2.9], [4.95, 8.64, 2.91], [2.21, 7.07, 5.06], [3.57, 4.73, 5.07], [6.27, 4.73, 5.06], [4.93, 7.08, 5.04], [3.56, 6.29, 7.2], [2.18, 8.64, 7.17], [4.88, 8.63, 7.19], [6.24, 6.31, 7.19], [2.2, 7.07, 9.31], [3.5, 4.75, 9.32], [6.23, 4.72, 9.26], [4.89, 7.11, 9.33], [3.55, 6.36, 11.52], [2.05, 8.57, 11.32], [6.2, 6.21, 11.33], [-0.84, 3.94, 11.42]]}, "run_times": ["search for forms and paths on the learned potential PET-OMAD, 9 runs (155 to 156 atoms): 2 to 205 s each on 8 vCPUs (AMD EPYC, Intel Xeon).", "search for forms and paths on the learned potential PET-OMAD, 2 runs (155 to 157 atoms): 850 to 4,473 s each on 16 vCPUs (AMD EPYC, Intel Xeon).", "force constants on the learned potential PET-OMAD, from which DFT's optimiser starts, 7 runs (155 to 156 atoms): 33 to 124 s each on 8 vCPUs (AMD EPYC, Intel Xeon).", "r²SCAN relaxations of forms, paths and saddles in the DFT code, 12 runs (155 to 156 atoms): 15 to 202 s each on one H100.", "r²SCAN single point, with a search for lower electronic states, in the DFT code, 11 runs (155 to 156 atoms): 45 to 71 s each on one H100.", "PBEsol stresses of the perfect crystal, for its lattice, in the DFT code (2 atoms): 13 s on 16 vCPUs (AMD EPYC).", "PBEsol single point, with a search for lower electronic states, in the DFT code, 4 runs (155 to 156 atoms): 24 to 27 s each on one H100.", "RPBE stresses of the perfect crystal, for its lattice, in the DFT code (2 atoms): 13 s on 16 vCPUs (AMD EPYC).", "RPBE single point, with a search for lower electronic states, in the DFT code, 4 runs (155 to 156 atoms): 24 to 42 s each on one H100.", "r²SCAN single point, with a search for lower electronic states, in the DFT code (156 atoms): 41 s on one H200.", "PBEsol single point, with a search for lower electronic states, in the DFT code (156 atoms): 254 s on 16 vCPUs (AMD EPYC).", "RPBE single point, with a search for lower electronic states, in the DFT code (156 atoms): 266 s on 16 vCPUs (AMD EPYC).", "search for forms and paths on the learned potential PET-MAD, 7 runs (95 to 97 atoms): 1 to 4,770 s each on 8 vCPUs (AMD EPYC).", "r²SCAN relaxations of forms, paths and saddles in the DFT code, 8 runs (95 to 96 atoms): 179 to 795 s each on 8 vCPUs (AMD EPYC).", "r²SCAN single point, with a search for lower electronic states, in the DFT code, 10 runs (95 to 96 atoms): 510 to 956 s each on 8 vCPUs (AMD EPYC).", "PBEsol single point, with a search for lower electronic states, in the DFT code, 6 runs (95 to 96 atoms): 264 to 592 s each on 8 vCPUs (AMD EPYC, AMD EPYC 9755).", "RPBE single point, with a search for lower electronic states, in the DFT code, 6 runs (95 to 96 atoms): 291 to 628 s each on 8 vCPUs (AMD EPYC, AMD EPYC 9755)."]}